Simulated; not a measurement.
{"material": "I-42d ZnSnSb₂(110) on Pnma SnSe(100)", "family": "junctions of semiconductors and insulators", "design": {"substrate": "SnSe", "film": "ZnSnSb2", "fit": 1}, "method": "One abrupt interface between two stoichiometric slabs in vacuum, at 0 K, with the film strained to the substrate. Indices are on the axes of each space group's standard setting. Each crystal was relaxed beforehand in r²SCAN+rVV10 in VASP. The learned potential PET-MAD ranked its faces and endings, and with D3 chose the arrangement, and but for magnetic metals and some other magnets set the film's thinning and inner displacements and each slab's far face, which DFT holds as they are. r²SCAN+rVV10 in our DFT code (PAW, 480 eV, dipole correction) relaxed up to 6 Å on each side of the interface, and the same atoms of each slab alone, for up to three pairs of endings. The values are those of the pair with the highest work of separation less the cost of its two cuts, which is the potential's less what the bare slabs gain in DFT. Band edges are those of the unstrained bulk crystals in HSE06, plus any spin–orbit shift from r²SCAN in VASP, lined up by the atoms' potentials in each slab's middle, and followed to the interface along any field there.", "check_against_measurements": {"summary": "The valence offsets were compared with published measurements on 103 pairs, whatever face was measured, and the conduction offsets on 40, many of them derived from measured gaps. They were 0.91 and 0.93 eV off (root mean square). Half of the valence offsets were within 0.38 eV, but 19 missed by over 1 eV, and the worst by 3.9 eV. Sorted afterwards, those with a face that is said to be made neutral by a partly filled plane, or with a warning of a field, did no better than predicting no change, and those with a gap of over 6 eV were about 1.2 eV off. The work and the dipole are unchecked. About a fifth of the library was added after this comparison: most of its magnets, ordered alloys and semimetals, every crystal of over 24 atoms, and those with Pr, Nd or a noble gas.", "properties": {"valence offset": {"bar": "missed, with a mean error in a change of 0.92 eV, against a bar of 0.35 and 1.76 for predicting no change", "least_change_taken_as_resolved": "0.95 eV"}, "conduction offset": {"bar": "missed, with a mean error in a change of 0.70 eV, against a bar of 0.35 and 1.42 for predicting no change", "least_change_taken_as_resolved": "0.95 eV"}}}, "known_limit": "Our DFT code often warns that a k-mesh, which is shifted off Γ, lacks the crystal's symmetry. For 107 bulk crystals with that warning, the HSE06 gaps were within 0.1 eV of VASP's. Its effect on the slabs is untested.", "warnings": ["Nothing tests how far the two crystals would react in time, or whether this interface could be grown. Other faces, endings or oxygen contents can give very different values."], "caution": "Some of these results are doubtful; see the notes after them.", "substrate": {"formula": "SnSe", "space_group": "Pnma", "lattice_lengths_A": [11.486, 4.112, 4.608], "face": "(100)", "cells_in_the_ending": 1, "outer_planes_before_relaxing": "Sn, Se at 0.3 Å, Se at 2.7 Å", "on_the_relaxed_bare_face": "each element's outermost atom lies at a depth of 0.0 Å for Sn and 0.3 Å for Se", "hse06_gap_eV": 0.98, "r2scan_rvv10_gap_without_spin_orbit_coupling_eV": 0.84, "spin_orbit_coupling_included": true, "bare_ionisation_energy_eV": 4.72, "bare_electron_affinity_eV": 3.74}, "film": {"formula": "ZnSnSb2", "space_group": "I-42d", "lattice_lengths_A": [6.287, 6.287, 12.616], "face": "(110)", "cells_in_the_ending": 1, "outer_planes_before_relaxing": "ZnSnSb₂, ZnSnSb₂ at 2.3 Å", "on_the_relaxed_bare_face": "each element's outermost atom lies at a depth of 0.0 Å for Sb, 0.8 Å for Sn and 0.8 Å for Zn", "note": "The lattice lengths are the unstrained crystal's, and the bare levels the strained film's.", "hse06_gap_eV": 0.36, "r2scan_rvv10_gap_without_spin_orbit_coupling_eV": 0.23, "spin_orbit_coupling_included": true, "bare_ionisation_energy_eV": 4.62, "bare_electron_affinity_eV": 4.26}, "fit": "2 cells of ZnSnSb₂(110) on 6 of SnSe(100), with [1-10] along [001], in 113.7 Å² and 176 atoms; the film is strained by +3.6% and −2.2% in the plane and +0.2% along its normal", "values": {"valence_offset_eV": 0.76, "conduction_offset_eV": 0.14, "work_of_separation_J_per_m2": 0.33, "shortest_distance_across_A": 2.57, "interface_dipole_eV": 0.65, "alignment": "between types I and II, as the two conduction edges are nearly level"}, "standard_errors": {}, "definitions": {"valence_offset_eV": "The film's valence edge less the substrate's.", "conduction_offset_eV": "The film's conduction edge less the substrate's.", "work_of_separation_J_per_m2": "The energy to part the interface into two relaxed slabs, with the film still strained.", "shortest_distance_across_A": "The shortest distance between an atom of the substrate and one of the film.", "interface_dipole_eV": "How far joining raises the film's levels against the substrate's, from where a common vacuum level puts them."}, "search": ["the learned potential PET-MAD, with D3's dispersion, relaxed 32 placings, and has a work of separation of 0.36 J/m² for this one", "SnSe ends, before relaxing and in one cell of its face, in Sn, Se at 0.3 Å, Se at 2.7 Å", "ZnSnSb₂ ends, before relaxing and in one cell of its face, in ZnSnSb₂, ZnSnSb₂ at 2.3 Å"], "other_endings": [], "bonding": "shortest distance across 2.57 Å (Zn–Se, the film's atom first); contacts within 1.17 times their covalent radii and 0.7 Å of both atoms' shortest: Zn–Se 0.9 per nm² at 2.57 Å, Sn–Se 0.9 per nm² at 2.69 Å, Sb–Sn 3.5 per nm² at 2.99–3.10 Å", "structure": {"cell_A": [[0.0, 9.216, 0.0], [-12.337, 0.0, 0.0], [0.0, 0.0, 57.6]], "symbols": "Sn Se Se Sn Sn Se Se Sn Sn Se Se Sn Sn Se Se Sn Sn Se Se Sn Sn Se Se Sn Sn Se Se Sn Sn Se Se Sn Sn Se Se Sn Sn Se Se Sn Sn Se Se Sn Sn Se Se Sn Sn Se Se Sn Sn Se Se Sn Sn Se Se Sn Sn Se Se Sn Sn Se Se Sn Sn Se Se Sn Sn Se Se Sn Sn Se Se Sn Sn Se Se Sn Sn Se Se Sn Sn Se Se Sn Sn Se Se Sn Sb Zn Sn Sb Sb Zn Sn Sb Sb Zn Sn Sb Sb Zn Sn Sb Sb Zn Sn Sb Sb Zn Sn Sb Sb Zn Sn Sb Sb Zn Sn Sb Sb Zn Sn Sb Sb Zn Sn Sb Sb Zn Sn Sb Sb Zn Sn Sb Sb Zn Sn Sb Sb Zn Sn Sb Sb Zn Sn Sb Sb Zn Sn Sb Sb Zn Sn Sb Sb Zn Sn Sb Sb Zn Sn Sb Sb Zn Sn Sb", "substrate_atoms": 96, "positions_from_the_learned_potential_A": [[-5.16, 4.13, 7.01], [-7.21, 2.27, 7.31], [-5.16, 4.58, 9.71], [-7.21, 1.81, 10.01], [-5.14, 2.87, 12.77], [-7.2, 0.09, 13.11], [-5.14, 2.39, 15.5], [-7.2, 0.56, 15.83], [-5.14, 4.04, 18.52], [-7.2, 2.22, 18.85], [-5.14, 4.52, 21.24], [-7.2, 1.74, 21.58], [-5.04, 2.95, 24.3], [-7.19, 0.19, 24.68], [-5.03, 2.5, 26.99], [-7.22, 0.79, 27.43], [-5.16, 8.73, 7.01], [-7.21, 6.88, 7.31], [-5.16, 9.18, 9.71], [-7.21, 6.42, 10.01], [-5.14, 7.48, 12.77], [-7.2, 4.7, 13.11], [-5.14, 7.0, 15.5], [-7.2, 5.17, 15.83], [-5.14, 8.65, 18.52], [-7.2, 6.82, 18.85], [-5.14, 9.13, 21.24], [-7.2, 6.35, 21.58], [-5.07, 7.57, 24.43], [-7.17, 4.74, 24.62], [-5.13, 7.08, 27.12], [-7.23, 5.24, 27.34], [-1.04, 4.13, 7.01], [-3.1, 2.27, 7.31], [-1.05, 4.58, 9.71], [-3.1, 1.81, 10.01], [-1.03, 2.87, 12.77], [-3.08, 0.09, 13.11], [-1.03, 2.39, 15.5], [-3.08, 0.56, 15.83], [-1.03, 4.04, 18.52], [-3.08, 2.22, 18.85], [-1.03, 4.52, 21.24], [-3.08, 1.74, 21.58], [-1.06, 3.18, 23.91], [-3.01, 0.21, 24.65], [-1.0, 2.51, 27.92], [-3.04, 0.56, 27.66], [-1.04, 8.73, 7.01], [-3.1, 6.88, 7.31], [-1.05, 9.18, 9.71], [-3.1, 6.42, 10.01], [-1.03, 7.48, 12.77], [-3.08, 4.7, 13.11], [-1.03, 7.0, 15.5], [-3.08, 5.17, 15.83], [-1.03, 8.65, 18.52], [-3.08, 6.82, 18.85], [-1.03, 9.13, 21.24], [-3.08, 6.35, 21.58], [-1.03, 7.79, 23.89], [-3.04, 4.83, 24.57], [-1.02, 7.18, 28.0], [-3.17, 5.13, 27.74], [-9.27, 4.13, 7.01], [-11.32, 2.27, 7.31], [-9.27, 4.58, 9.71], [-11.33, 1.81, 10.01], [-9.25, 2.87, 12.77], [-11.31, 0.09, 13.11], [-9.25, 2.39, 15.5], [-11.31, 0.56, 15.83], [-9.25, 4.04, 18.52], [-11.31, 2.22, 18.85], [-9.25, 4.52, 21.24], [-11.31, 1.74, 21.58], [-9.26, 2.93, 24.34], [-11.32, 0.23, 24.54], [-9.35, 2.57, 27.06], [-11.31, 0.61, 27.44], [-9.27, 8.73, 7.01], [-11.32, 6.88, 7.31], [-9.27, 9.18, 9.71], [-11.33, 6.42, 10.01], [-9.25, 7.48, 12.77], [-11.31, 4.7, 13.11], [-9.25, 7.0, 15.5], [-11.31, 5.17, 15.83], [-9.25, 8.65, 18.52], [-11.31, 6.82, 18.85], [-9.25, 9.13, 21.24], [-11.31, 6.35, 21.58], [-9.25, 7.59, 24.36], [-11.32, 4.84, 24.48], [-9.3, 7.12, 27.08], [-11.3, 5.21, 27.28], [-1.45, 7.18, 50.55], [-8.84, 0.26, 49.82], [-8.87, 5.02, 49.84], [-7.53, 7.32, 50.59], [-10.89, 0.48, 48.2], [-0.15, 2.64, 48.23], [-0.03, 7.26, 48.11], [-10.92, 4.81, 47.97], [-7.78, 7.14, 46.0], [-9.31, 4.95, 45.88], [-3.12, 4.95, 45.88], [-1.62, 7.37, 45.77], [-10.87, 5.07, 43.76], [-0.05, 7.25, 43.65], [-0.04, 2.65, 43.65], [-10.87, 0.22, 43.54], [-1.62, 7.14, 41.54], [-9.31, 0.34, 41.42], [-9.29, 4.95, 41.42], [-7.78, 7.37, 41.31], [-10.87, 0.46, 39.31], [-0.05, 2.65, 39.2], [-0.04, 7.25, 39.2], [-10.87, 4.83, 39.09], [-7.79, 7.14, 37.08], [-9.31, 4.95, 36.97], [-3.12, 4.95, 36.97], [-1.62, 7.37, 36.86], [-10.89, 5.08, 34.89], [-0.08, 7.25, 34.72], [-0.05, 2.65, 34.72], [-10.89, 0.22, 34.64], [-1.65, 7.14, 32.6], [-3.15, 4.95, 32.52], [-9.26, 4.91, 32.6], [-7.81, 7.38, 32.42], [-10.72, 0.44, 30.39], [-0.02, 2.53, 30.27], [-12.2, 7.25, 30.39], [-10.8, 4.76, 30.25], [-7.62, 2.58, 50.55], [-2.67, 4.86, 49.82], [-2.7, 0.41, 49.84], [-1.37, 2.71, 50.59], [-4.72, 5.09, 48.2], [-6.32, 7.25, 48.23], [-6.19, 2.65, 48.11], [-4.75, 0.2, 47.97], [-1.61, 2.53, 46.0], [-3.14, 0.34, 45.88], [-9.29, 0.34, 45.88], [-7.78, 2.76, 45.77], [-4.7, 0.46, 43.76], [-6.22, 2.65, 43.65], [-6.21, 7.25, 43.65], [-4.7, 4.83, 43.54], [-7.79, 2.53, 41.54], [-3.14, 4.95, 41.42], [-3.12, 0.34, 41.42], [-1.62, 2.76, 41.31], [-4.7, 5.07, 39.31], [-6.22, 7.25, 39.2], [-6.21, 2.65, 39.2], [-4.7, 0.22, 39.09], [-1.62, 2.53, 37.08], [-3.14, 0.34, 36.97], [-9.29, 0.34, 36.97], [-7.78, 2.76, 36.86], [-4.69, 0.45, 34.88], [-6.2, 2.64, 34.78], [-6.21, 7.25, 34.74], [-4.7, 4.83, 34.64], [-7.7, 2.54, 32.67], [-9.26, 0.42, 32.56], [-3.12, 0.37, 32.54], [-1.62, 2.78, 32.37], [-4.63, 4.96, 30.39], [-5.79, 7.25, 30.72], [-6.47, 2.76, 30.08], [-4.74, 0.4, 30.27]], "relaxed_positions_A": [[-5.16, 4.13, 7.01], [-7.21, 2.27, 7.31], [-5.16, 4.58, 9.71], [-7.21, 1.81, 10.01], [-5.14, 2.87, 12.77], [-7.2, 0.09, 13.11], [-5.14, 2.39, 15.5], [-7.2, 0.56, 15.83], [-5.14, 4.04, 18.52], [-7.2, 2.22, 18.85], [-5.14, 4.52, 21.24], [-7.2, 1.74, 21.58], [-5.04, 2.95, 24.3], [-7.18, 0.18, 24.71], [-5.03, 2.5, 27.0], [-7.21, 0.83, 27.48], [-5.16, 8.73, 7.01], [-7.21, 6.88, 7.31], [-5.16, 9.18, 9.71], [-7.21, 6.42, 10.01], [-5.14, 7.48, 12.77], [-7.2, 4.7, 13.11], [-5.14, 7.0, 15.5], [-7.2, 5.17, 15.83], [-5.14, 8.65, 18.52], [-7.2, 6.82, 18.85], [-5.14, 9.13, 21.24], [-7.2, 6.35, 21.58], [-5.08, 7.56, 24.41], [-7.18, 4.72, 24.65], [-5.12, 7.05, 27.11], [-7.22, 5.22, 27.36], [-1.04, 4.13, 7.01], [-3.1, 2.27, 7.31], [-1.05, 4.58, 9.71], [-3.1, 1.81, 10.01], [-1.03, 2.87, 12.77], [-3.08, 0.09, 13.11], [-1.03, 2.39, 15.5], [-3.08, 0.56, 15.83], [-1.03, 4.04, 18.52], [-3.08, 2.22, 18.85], [-1.03, 4.52, 21.24], [-3.08, 1.74, 21.58], [-1.08, 3.17, 23.91], [-3.03, 0.18, 24.66], [-1.01, 2.48, 27.88], [-3.07, 0.55, 27.66], [-1.04, 8.73, 7.01], [-3.1, 6.88, 7.31], [-1.05, 9.18, 9.71], [-3.1, 6.42, 10.01], [-1.03, 7.48, 12.77], [-3.08, 4.7, 13.11], [-1.03, 7.0, 15.5], [-3.08, 5.17, 15.83], [-1.03, 8.65, 18.52], [-3.08, 6.82, 18.85], [-1.03, 9.13, 21.24], [-3.08, 6.35, 21.58], [-1.05, 7.78, 23.88], [-3.05, 4.82, 24.6], [-1.03, 7.18, 27.95], [-3.18, 5.13, 27.73], [-9.27, 4.13, 7.01], [-11.32, 2.27, 7.31], [-9.27, 4.58, 9.71], [-11.33, 1.81, 10.01], [-9.25, 2.87, 12.77], [-11.31, 0.09, 13.11], [-9.25, 2.39, 15.5], [-11.31, 0.56, 15.83], [-9.25, 4.04, 18.52], [-11.31, 2.22, 18.85], [-9.25, 4.52, 21.24], [-11.31, 1.74, 21.58], [-9.27, 2.91, 24.32], [-11.34, 0.19, 24.6], [-9.36, 2.58, 27.05], [-11.32, 0.63, 27.44], [-9.27, 8.73, 7.01], [-11.32, 6.88, 7.31], [-9.27, 9.18, 9.71], [-11.33, 6.42, 10.01], [-9.25, 7.48, 12.77], [-11.31, 4.7, 13.11], [-9.25, 7.0, 15.5], [-11.31, 5.17, 15.83], [-9.25, 8.65, 18.52], [-11.31, 6.82, 18.85], [-9.25, 9.13, 21.24], [-11.31, 6.35, 21.58], [-9.24, 7.58, 24.37], [-11.32, 4.82, 24.49], [-9.29, 7.09, 27.08], [-11.31, 5.23, 27.27], [-1.44, 7.19, 50.54], [-8.84, 0.26, 49.81], [-8.87, 5.02, 49.83], [-7.53, 7.33, 50.58], [-10.88, 0.49, 48.19], [-0.15, 2.65, 48.22], [-0.02, 7.27, 48.1], [-10.91, 4.82, 47.95], [-7.77, 7.14, 45.99], [-9.3, 4.96, 45.87], [-3.12, 4.96, 45.87], [-1.61, 7.38, 45.76], [-10.86, 5.07, 43.75], [-0.05, 7.26, 43.64], [-0.03, 2.65, 43.64], [-10.86, 0.23, 43.53], [-1.61, 7.14, 41.52], [-9.3, 0.35, 41.41], [-9.28, 4.96, 41.41], [-7.78, 7.38, 41.3], [-10.86, 0.46, 39.3], [-0.05, 2.65, 39.18], [-0.03, 7.26, 39.18], [-10.86, 4.84, 39.07], [-7.78, 7.14, 37.07], [-9.3, 4.96, 36.96], [-3.12, 4.96, 36.96], [-1.61, 7.38, 36.85], [-10.9, 5.08, 34.88], [-0.08, 7.26, 34.7], [-0.04, 2.66, 34.71], [-10.89, 0.22, 34.61], [-1.65, 7.13, 32.59], [-3.16, 4.94, 32.49], [-9.24, 4.92, 32.6], [-7.8, 7.39, 32.4], [-10.75, 0.43, 30.38], [-0.03, 2.54, 30.25], [-12.21, 7.21, 30.38], [-10.76, 4.73, 30.23], [-7.61, 2.58, 50.54], [-2.67, 4.87, 49.81], [-2.7, 0.42, 49.83], [-1.36, 2.72, 50.58], [-4.71, 5.09, 48.19], [-6.32, 7.26, 48.22], [-6.19, 2.66, 48.1], [-4.75, 0.21, 47.95], [-1.61, 2.54, 45.99], [-3.13, 0.35, 45.87], [-9.28, 0.35, 45.87], [-7.78, 2.77, 45.76], [-4.7, 0.46, 43.75], [-6.21, 2.65, 43.64], [-6.2, 7.26, 43.64], [-4.7, 4.84, 43.53], [-7.78, 2.54, 41.52], [-3.13, 4.96, 41.41], [-3.12, 0.35, 41.41], [-1.61, 2.77, 41.3], [-4.7, 5.07, 39.3], [-6.21, 7.26, 39.18], [-6.2, 2.65, 39.18], [-4.7, 0.23, 39.07], [-1.61, 2.54, 37.07], [-3.13, 0.35, 36.96], [-9.28, 0.35, 36.96], [-7.78, 2.77, 36.85], [-4.69, 0.45, 34.87], [-6.18, 2.65, 34.77], [-6.2, 7.26, 34.73], [-4.69, 4.84, 34.62], [-7.7, 2.55, 32.65], [-9.24, 0.42, 32.56], [-3.11, 0.37, 32.53], [-1.62, 2.77, 32.36], [-4.64, 4.94, 30.33], [-5.78, 7.23, 30.7], [-6.52, 2.76, 30.06], [-4.76, 0.4, 30.26]], "largest_force_eV_per_A": 0.054}, "notes_on_the_results": {"warnings": ["r²SCAN all but closes ZnSnSb₂'s gap, so its edges are less sure.", "The joined cell has next to no gap in r²SCAN, so the offsets depend on how the states there are filled."]}, "run_times": ["structure search with the learned potential PET-MAD and D3 (176 atoms): 286 s on 16 vCPUs (AMD EPYC).", "r²SCAN+rVV10 potentials and edges of a bulk crystal in our DFT code, 2 runs (8 atoms): 10 to 18 s each on 16 vCPUs (AMD EPYC).", "HSE06 band edges of a bulk crystal in our DFT code, 2 runs (8 atoms): 15 to 34 s each on 16 vCPUs (AMD EPYC, Intel Xeon).", "r²SCAN+rVV10 relaxation of a slab in our DFT code, 3 runs (80 to 176 atoms): 101 to 555 s each on 16 vCPUs (Intel Xeon).", "r²SCAN+rVV10 single point of a slab in our DFT code, 3 runs (80 to 176 atoms): 51 to 401 s each on 16 vCPUs (Intel Xeon)."]}